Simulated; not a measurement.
{"subject": "Segregation of Pt to the Σ9 (114)[1-10] symmetric tilt boundary of Mo (bcc)", "series": ["Guests at the Σ9 (114)[1-10] symmetric tilt boundary of Mo (bcc), in which the guest changes", "Pt at the grain boundaries of Mo (bcc), in which the boundary changes", "Pt at the Σ9 (114)[1-10] symmetric tilt boundary of bcc metals, in which the host changes"], "method": "Plane-wave PAW r²SCAN, at a cutoff of 570 eV, with no spin–orbit coupling, zero-point energy or entropy. The periodic cell has 144 sites and one guest for every 0.84 nm² of the boundary, 8.9 Å from its images. Its size is fixed, and its second boundary, whose atoms are held, is 13.6 Å away. The learned potential PET-MAD proposed forms at the boundary from 25 starts. r²SCAN relaxed 6 of those forms, mostly the likeliest to be lowest. The perfect crystal, in a cell of 128 sites, was searched likewise. The starts had the guest both on sites and in holes, and an atom that it replaces goes to the perfect crystal. A guest beside a vacancy wasn't tried, and a large one may lie lower there. Relaxations ran to 0.015 eV/Å, looser than the program's default, on 5 k-points with a Gaussian smearing of 0.25 eV. Each energy is a single point on 24 k-points, at a smearing of 0.15 eV, with a search for lower electronic states, extrapolated to no smearing. In those the program solves a few k-points and interpolates to the rest, which isn't its default, and the search's trials take a coarser mesh. The other cells' meshes are about as dense. The other methods are such single points on r²SCAN's lowest structures, scaled to their own volume of Mo: PBEsol (330 eV, lengths × 0.9932) and RPBE (330 eV, lengths × 1.008). Neighbours are an element's atoms up to 1.25 times as far as its nearest. A segregation energy is a form's energy less that of the guest's lowest form in the perfect crystal, so a negative one means that the boundary binds it. Whether the guest would dissolve or precipitate isn't tested.", "known_errors": "In our tests on 14 cases in metals, twice the area moved the lowest segregation energy by 0.04 eV on average (6% of the mean size, and at most 0.20 eV), and the change in the work of separation by 0.05 eV on average (5% of the mean size, and at most 0.39 eV). Harder searches on other potentials found a form over 0.05 eV lower, in the bulk or at the boundary, in none of 40 random cases, and on the faces in 1 of 40.", "lab_check": "This sort missed its lab check, of segregation energies in metals. Differences between guests' enthalpies in one metal were off by 0.43 eV, or 139% of their measured size. The median of three of our higher-energy boundaries stood for a polycrystal. Ours is the lowest site's energy at 0 K, while a measurement is made hot, and averages over many sites.", "clean_boundary": {"method": "r²SCAN", "crystal": "bcc", "sigma": 9, "disorientation_deg": 38.94, "energy_J_m2": 2.092, "excess_volume_A": 0.28, "work_of_separation_J_m2": 4.62, "roomiest_hole_radius_A": 2.16, "roomiest_hole_radius_in_the_bulk_A": 1.76, "repeat_in_coincidence_cells": 1, "found_by": "A search of 4,079 trials on interatomic potentials, ranked by the learned PET-MAD, varied the grains' slide, the boundary's number of atoms and its repeat, at the crystal's composition. r²SCAN relaxed the lowest candidates, and this is the lowest of those that ended soundly, or the simplest that ties with it."}, "in_the_perfect_crystal": [{"form": "in place of Mo", "r²SCAN": {"site_without_the_guest": {"neighbours": "14 Mo at a mean 2.91 Å", "Voronoi_volume_A3": 15.6}, "guest_to_neighbours_A": {"Mo": [2.78, 2.78, 2.78, 2.78, 2.78, 2.78, 2.78, 2.79, 3.1, 3.1, 3.1, 3.1, 3.1, 3.1]}, "guest_Voronoi_volume_A3": 16.1, "largest_move_of_the_host_A": 0.06, "guest_Bader_charge_e": -1.36}}], "at_the_boundary": [{"form": "in place of Mo, on the plane (the tightest site)", "such_places_per_nm2": 4.75, "r²SCAN": {"site_without_the_guest": {"neighbours": "11 Mo at a mean 2.78 Å", "Voronoi_volume_A3": 15.1}, "guest_to_neighbours_A": {"Mo": [2.56, 2.6, 2.69, 2.69, 2.7, 2.7, 2.75, 2.91, 2.93, 2.97, 2.97]}, "guest_Voronoi_volume_A3": 15.2, "largest_move_of_the_host_A": 0.15, "guest_Bader_charge_e": -1.55, "segregation_energy_eV": -1.4}}, {"form": "in place of Mo, 1.5 Å from the plane", "such_places_per_nm2": 4.75, "r²SCAN": {"site_without_the_guest": {"neighbours": "13 Mo at a mean 2.89 Å", "Voronoi_volume_A3": 15.7}, "guest_to_neighbours_A": {"Mo": [2.56, 2.68, 2.68, 2.72, 2.73, 2.77, 2.78, 2.89, 2.96, 2.96, 3.01]}, "guest_Voronoi_volume_A3": 16.0, "largest_move_of_the_host_A": 0.53, "guest_Bader_charge_e": -1.45, "segregation_energy_eV": -1.08}}, {"form": "in place of Mo, 1.3 Å from the plane", "such_places_per_nm2": 4.75, "r²SCAN": {"site_without_the_guest": {"neighbours": "11 Mo at a mean 2.84 Å", "Voronoi_volume_A3": 16.3}, "guest_off_that_site_A": 0.31, "guest_to_neighbours_A": {"Mo": [2.56, 2.68, 2.68, 2.73, 2.73, 2.75, 2.78, 2.92, 2.96, 2.97, 3.03]}, "guest_Voronoi_volume_A3": 16.1, "largest_move_of_the_host_A": 0.42, "guest_Bader_charge_e": -1.43, "segregation_energy_eV": -1.03}}, {"form": "in place of Mo, 0.3 Å from the plane (the roomiest site)", "such_places_per_nm2": 4.75, "r²SCAN": {"site_without_the_guest": {"neighbours": "12 Mo at a mean 3.05 Å", "Voronoi_volume_A3": 19.3}, "guest_to_neighbours_A": {"Mo": [2.74, 2.91, 2.92, 2.96, 2.96, 3.06, 3.06, 3.08, 3.08, 3.12, 3.24, 3.33, 3.33, 3.42, 3.42]}, "guest_Voronoi_volume_A3": 19.5, "largest_move_of_the_host_A": 0.13, "guest_Bader_charge_e": -1.03, "segregation_energy_eV": -0.91}}, {"form": "in place of Mo, 1.9 Å from the plane", "such_places_per_nm2": 4.75, "r²SCAN": {"site_without_the_guest": {"neighbours": "9 Mo at a mean 2.82 Å", "Voronoi_volume_A3": 16.7}, "guest_to_neighbours_A": {"Mo": [2.58, 2.64, 2.71, 2.73, 2.74, 2.87, 3.02, 3.02, 3.11, 3.2, 3.2]}, "guest_Voronoi_volume_A3": 17.3, "largest_move_of_the_host_A": 0.12, "guest_Bader_charge_e": -1.32, "segregation_energy_eV": -0.81}}, {"form": "in place of Mo, 2.1 Å from the plane", "such_places_per_nm2": 4.75, "r²SCAN": {"site_without_the_guest": {"neighbours": "13 Mo at a mean 2.90 Å", "Voronoi_volume_A3": 16.2}, "guest_to_neighbours_A": {"Mo": [2.6, 2.64, 2.73, 2.73, 2.74, 2.86, 3.03, 3.04, 3.1, 3.18, 3.19]}, "guest_Voronoi_volume_A3": 17.3, "largest_move_of_the_host_A": 0.53, "guest_Bader_charge_e": -1.31, "segregation_energy_eV": -0.77}}], "lowest_form": {"segregation_energy_eV": {"r²SCAN": -1.4, "PBEsol": -1.31, "RPBE": -1.25}, "agreement": "The methods agree on the sign. In r²SCAN, PBEsol and RPBE the boundary binds the guest. They span 0.15 eV, or 11% of the largest."}, "cohesion": {"method": "The cell is parted at the weakest cut that was found for the clean boundary (others may be as weak) by 13 Å of vacuum, with a dipole correction, and relaxed. The change in the work of separation is the guest's energy on the faces less that in its lowest form at the boundary (Rice and Wang's measure), so a positive one strengthens it and a negative one embrittles it. This is ideal brittle parting, with no plasticity, and it matters only as far as the guest gathers there. r²SCAN relaxed 3 of the potential's forms on the faces.", "lab_check": "This sort passed its lab check, of the sign of a guest's effect on cohesion in metals. Most of those measurements are loose, and the size of the change is unchecked.", "with_the_guest_in_its_lowest_form_on_or_just_under_either_face": {"form": "added, 0.7 Å beyond the outermost plane of a face", "r²SCAN": {"guest_to_neighbours_A": {"Mo": [2.64, 2.67, 2.68, 2.72, 2.87, 3.03, 3.03]}, "largest_move_of_the_host_A": 0.1, "guest_Bader_charge_e": -1.11, "change_in_work_function_eV": 0.32, "segregation_energy_eV": -1.76}, "change_in_work_of_separation_eV_per_guest": {"r²SCAN": -0.36, "PBEsol": -0.33, "RPBE": -0.5}, "at_this_coverage": {"r²SCAN": {"J_m2": -0.07, "percent_of_the_clean_work": -1.5}}, "agreement": "The methods agree on the sign. In r²SCAN, PBEsol and RPBE it lowers the work of separation of the boundary. They span 0.17 eV, or 34% of the largest."}, "with_the_guest_left_where_that_cut_finds_it": {"form": "in place of Mo, in the outermost plane of a face", "r²SCAN": {"site_without_the_guest": {"neighbours": "5 Mo at a mean 2.65 Å"}, "guest_to_neighbours_A": {"Mo": [2.6, 2.64, 2.64, 2.67, 2.82, 3.14, 3.15]}, "largest_move_of_the_host_A": 0.15, "guest_Bader_charge_e": -1.18, "change_in_work_function_eV": 0.14, "segregation_energy_eV": -1.73}, "change_in_work_of_separation_eV_per_guest": {"r²SCAN": -0.33, "PBEsol": -0.31, "RPBE": -0.44}, "at_this_coverage": {"r²SCAN": {"J_m2": -0.06, "percent_of_the_clean_work": -1.4}}, "agreement": "The methods agree on the sign. In r²SCAN, PBEsol and RPBE it lowers the work of this parting, which isn't the easiest. They span 0.13 eV, or 30% of the largest."}}, "structure": {"about": "The lowest form at the boundary, relaxed in r²SCAN, in Å, from the guest outwards. The boundary is normal to z.", "cell": [[8.912, 0.0, 0.0], [0.0, 9.452, 0.0], [0.0, 0.0, 27.294]], "atoms": "Pt 0.00 0.00 0.00; Mo 0.00 -1.55 -2.03; Mo 0.00 -1.63 2.03; Mo -2.25 0.54 1.37; Mo 2.25 0.54 1.37; Mo -2.26 0.67 -1.31; Mo 2.26 0.66 -1.31; Mo 0.00 2.75 0.11; Mo 0.00 1.15 -2.68; Mo 0.00 1.06 2.73; Mo 2.15 -2.02 0.26; Mo -2.16 -2.02 0.26; Mo 2.22 -0.97 -3.41; Mo -2.22 -0.97 -3.41; Mo 2.23 -1.06 3.48; Mo -2.23 -1.06 3.48; Mo 0.00 -4.07 -1.34; Mo 2.23 3.11 2.00; Mo -2.23 3.11 2.00; Mo 2.23 3.19 -1.99; Mo -2.23 3.19 -1.99; Mo 0.00 -4.17 1.41; Mo -4.45 0.05 0.01; Mo 0.00 -0.42 -4.93; Mo 0.00 -0.53 4.97; Mo -2.23 -3.56 -2.72; Mo 2.23 -3.56 -2.72; Mo 0.00 3.66 3.48; Mo 2.23 1.69 -4.20; Mo -2.23 1.69 -4.20; Mo -2.23 1.59 4.26; Mo 2.23 1.59 4.26; Mo 0.00 3.75 -3.42; Mo 2.22 -3.65 2.78; Mo -2.23 -3.65 2.78; Mo -4.46 -1.53 -2.01; Mo 4.45 -1.62 2.01; Mo -2.22 -4.69 0.01; Mo 2.22 -4.69 0.01; Mo 4.45 2.68 0.24; Mo 0.00 -3.04 -4.24; Mo 0.00 -3.15 4.30; Mo 4.46 1.17 -2.75; Mo 4.46 1.07 2.81; Mo 0.00 2.20 -5.68; Mo 0.00 2.09 5.72; Mo -4.46 -4.07 -1.34; Mo 4.45 -4.17 1.38; Mo 2.23 -2.52 -5.69; Mo -2.23 -2.52 -5.69; Mo 4.45 -0.42 -4.93; Mo -2.23 -2.63 5.74; Mo 2.23 -2.63 5.74; Mo 4.46 -0.53 4.98; Mo 4.45 3.67 3.47; Mo -2.22 0.09 -6.39; Mo 2.23 0.09 -6.39; Mo 4.46 3.77 -3.43; Mo -2.23 -0.01 6.45; Mo 2.23 -0.01 6.45; Mo 4.46 -3.03 -4.22; Mo -2.23 4.19 4.97; Mo 2.23 4.19 4.97; Mo 2.23 4.30 -4.93; Mo -2.23 4.30 -4.93; Mo -4.46 -3.13 4.28; Mo 0.00 -1.99 -7.19; Mo 0.00 -2.10 7.25; Mo -4.46 2.21 -5.70; Mo -4.46 2.10 5.75; Mo 0.00 -4.64 -6.39; Mo 0.00 0.62 -7.90; Mo 0.00 0.52 7.95; Mo 0.00 4.71 6.45; Mo 2.23 2.73 -7.18; Mo -2.23 2.73 -7.18; Mo 2.23 2.63 7.24; Mo -2.23 2.63 7.24; Mo -4.45 -1.99 -7.19; Mo -4.46 -2.09 7.25; Mo -2.23 -1.47 -8.67; Mo -4.46 -4.63 -6.39; Mo 2.23 -1.47 -8.67; Mo -4.45 0.62 -7.90; Mo -2.23 -1.59 8.71; Mo 2.23 -1.59 8.71; Mo -4.45 0.51 7.95; Mo -4.46 4.71 6.45; Mo -2.23 -4.11 -7.90; Mo 2.23 -4.11 -7.90; Mo 0.00 3.14 8.70; Mo 0.00 3.25 -8.66; Mo -2.23 -4.21 7.95; Mo 2.23 -4.21 7.95; Mo 2.23 1.13 -9.36; Mo -2.23 1.13 -9.37; Mo -2.23 1.02 9.43; Mo 2.23 1.02 9.43; Mo 0.00 -3.60 -9.37; Mo 0.00 -3.71 9.42; Mo 0.00 -0.94 -10.16; Mo 0.00 -1.05 10.22; Mo -4.45 3.14 8.71; Mo -4.45 3.25 -8.67; Mo -4.45 -3.60 -9.37; Mo 0.00 1.66 -10.86; Mo 0.00 1.55 10.93; Mo -4.45 -3.71 9.43; Mo -2.22 3.78 -10.16; Mo 2.23 3.79 -10.16; Mo -2.22 3.68 10.21; Mo 2.23 3.68 10.21; Mo -4.45 -0.94 -10.16; Mo -4.45 -1.05 10.22; Mo -2.22 -3.07 -10.86; Mo 2.23 -3.07 -10.86; Mo -2.23 -3.17 10.93; Mo 2.23 -3.17 10.93; Mo -2.23 -0.38 -11.63; Mo 2.23 -0.38 -11.63; Mo -4.45 1.66 -10.86; Mo -2.23 -0.48 11.63; Mo 2.23 -0.48 11.63; Mo -4.45 1.55 10.92; Mo 0.00 4.25 11.63; Mo 0.00 4.35 -11.63; Mo 0.00 -2.54 -12.26; Mo 0.00 -2.65 12.31; Mo -2.23 2.19 -12.26; Mo 2.23 2.19 -12.26; Mo -2.23 2.07 12.31; Mo 2.23 2.07 12.31; Mo -4.45 4.25 11.63; Mo -4.45 4.35 -11.63; Mo -4.45 -2.54 -12.26; Mo -4.45 -2.65 12.31; Mo 0.00 0.07 -13.42; Mo 0.00 2.70 -13.64; Mo -2.23 -2.03 -13.64; Mo 2.23 -2.03 -13.64; Mo -4.45 0.07 -13.42; Mo -2.23 -4.66 -13.42; Mo 2.23 -4.66 -13.42; Mo -4.45 2.70 -13.64"}, "run_times": ["relaxations with the learned potential PET-MAD, which propose the guest's sites, 3 runs (128 to 144 atoms): 62 to 110 s each on 16 vCPUs (AMD EPYC, Intel Xeon).", "r²SCAN relaxation, 4 runs (128 to 129 atoms): 215 to 1,170 s each on 8 vCPUs (AMD EPYC, Intel Xeon).", "r²SCAN single point, with a search for lower electronic states, in the DFT code, 2 runs (128 atoms): 343 to 772 s each on 16 vCPUs (AMD EPYC).", "PBEsol stresses of the perfect crystal, for its lattice, in the DFT code (1 atoms): 5 s on 16 vCPUs (AMD EPYC).", "PBEsol single point, with a search for lower electronic states, in the DFT code, 7 runs (128 to 145 atoms): 23 to 44 s each on one H100.", "RPBE stresses of the perfect crystal, for its lattice, in the DFT code (1 atoms): 4 s on 16 vCPUs (AMD EPYC).", "RPBE single point, with a search for lower electronic states, in the DFT code, 7 runs (128 to 145 atoms): 15 to 44 s each on one H100.", "r²SCAN relaxation, 6 runs (144 to 145 atoms): 16 to 29 s each on one H100.", "r²SCAN relaxation, 8 runs (144 atoms): 287 to 1,977 s each on 16 vCPUs (AMD EPYC, Intel Xeon).", "r²SCAN single point, with a search for lower electronic states, in the DFT code, 2 runs (144 atoms): 59 to 108 s each on one H200.", "r²SCAN single point, with a search for lower electronic states, in the DFT code, 8 runs (144 to 145 atoms): 69 to 133 s each on one H100.", "r²SCAN relaxation (144 atoms): 19 s on one H200."]}